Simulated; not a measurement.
{"material": "Pbcn W₂C(010) on R-3c LaAlO₃(0001)", "family": "metals on semiconductors and insulators", "design": {"substrate": "LaAlO3", "film": "W2C", "fit": 1}, "method": "One abrupt interface between two stoichiometric slabs in vacuum, at 0 K, with the film strained to the substrate. Indices are on the axes of each space group's standard setting. Each crystal was relaxed beforehand in r²SCAN+rVV10 in VASP. The learned potential PET-MAD ranked its faces and endings, and with D3 chose the arrangement, and but for magnetic metals and some other magnets set the film's thinning and inner displacements and each slab's far face, which DFT holds as they are. r²SCAN+rVV10 in our DFT code (PAW, 480 eV, dipole correction) relaxed up to 6 Å on each side of the interface, and the same atoms of each slab alone, for up to three pairs of endings. The values are those of the pair whose joined cell has the lowest energy in that DFT, once their unlike far faces are allowed for. The joined cells have the same atoms, and what one far face costs more than another is taken from single points of the same method, on slabs as wide as one repeat of the ending, which have those far faces, as the potential relaxed them, under the same top. Band edges are those of the unstrained bulk crystals in HSE06, plus any spin–orbit shift, lined up by the atoms' potentials in each slab's middle, and followed to the interface along any field there. The spin–orbit shifts of LaAlO₃ are from r²SCAN in VASP. For LaAlO₃, VASP's first run ended with a residual of over 0.02 in its density, so the shifts are a second's, which left the kinetic energy's density unmixed.", "check_against_measurements": {"summary": "The barriers were compared with published measurements on 249 pairs, whatever face was measured and with a pair's two barriers related by its measured gap, and were 0.45 eV off for electrons and 0.53 for holes (root mean square), with the largest misses on wide gaps. Their differences between two substrates under one metal beat predicting none, though for electrons only narrowly without the gaps of over 5 eV, but those between two metals on one substrate didn't: they were 0.44 eV off against 0.38, though 70% of those measured at 0.2 eV or more had the right sign. The works were compared with those of 62 pairs, mostly from liquid drops on ceramics or glass and then raised by 28% (the median by which the solid metals' calculated surface energies exceed their liquids' measured surface tensions), and were 0.76 J/m² too high on average, most of all on nitrides, SiC and diamond, and their differences were worse than predicting none (1.04 against 0.54 J/m²). The dipole is unchecked. Where two metals' barriers were calculated to differ by 0.65 eV or more, the measured difference was typically a third of that, so a ranking of metals is the calculation's, and may not hold in real contacts. The 25 electron barriers that were calculated at 0.6 eV or less, with 1.5 eV or more for holes, were 0.5 eV too low on average. About a fifth of the library was added after this comparison: most of its magnets, ordered alloys and semimetals, every crystal of over 24 atoms, and those with Pr, Nd or a noble gas. Eleven electron barriers with those metals, seven of them Cr's, were then 0.77 eV off, or 0.43 without Cr on BN, which was 2.2 eV too low. Three more were stopped unfinished.", "properties": {"electron barrier": {"bar": "missed, with an error in a change of substrate of 0.63 eV, against a bar of 0.40 and 1.31 for predicting no change", "least_change_taken_as_resolved": "0.65 eV"}, "hole barrier": {"bar": "missed, with an error in a change of substrate of 0.80 eV, against a bar of 0.40 and 1.71 for predicting no change", "least_change_taken_as_resolved": "0.8 eV"}}, "failed": {"a barrier's change between two metals on one substrate": "an error of 0.44 eV, against a bar of 0.40 and 0.38 for predicting no change", "work of separation": "an error in a change of 1.04 J/m², against a bar of 0.45 and 0.54 for predicting no change"}}, "known_limit": "Against measurements of liquid metals on crystals with a gap, this method's works of separation did worse than predicting no change. They are those of ideal, clean faces, and can be many times the measured ones, above all on diamond, SiC and nitrides.", "warnings": ["Nothing tests how far the two crystals would react in time, or whether this interface could be grown. Other faces, endings or oxygen contents can give very different values."], "caution": "Some of these results are doubtful; see the notes after them.", "substrate": {"formula": "LaAlO3", "space_group": "R-3c", "lattice_lengths_A": [5.35, 5.35, 13.066], "face": "(0001)", "cells_in_the_ending": 2, "outer_planes_before_relaxing": "LaO₃, Al₂ at 1.1 Å, La₂O₆ at 2.2 Å", "on_the_relaxed_bare_face": "each element's outermost atom lies at a depth of 0.0 Å for O, 0.2 Å for La and 1.4 Å for Al", "hse06_gap_eV": 5.29, "r2scan_rvv10_gap_without_spin_orbit_coupling_eV": 4.34, "spin_orbit_coupling_included": true, "bare_ionisation_energy_eV": 7.11, "bare_electron_affinity_eV": 1.82}, "film": {"formula": "W2C", "space_group": "Pbcn", "lattice_lengths_A": [4.705, 6.063, 5.194], "face": "(010)", "cells_in_the_ending": 1, "outer_planes_before_relaxing": "W₂C, W₂C at 1.5 Å", "on_the_relaxed_bare_face": "each element's outermost atom lies at a depth of 0.0 Å for C and 0.3 Å for W", "note": "The lattice lengths are the unstrained crystal's, and the bare levels the strained film's.", "bare_work_function_eV": 4.44}, "fit": "2 cells of W₂C(010) on 2 of LaAlO₃(0001), with [001] along [2-1-10], in 49.6 Å² and 138 atoms; the film is strained by +3.0% and −1.5% in the plane and −0.5% along its normal", "values": {"electron_barrier_eV": 0.47, "hole_barrier_eV": 4.81, "work_of_separation_J_per_m2": 1.97, "shortest_distance_across_A": 2.1, "interface_dipole_eV": 2.14}, "standard_errors": {}, "definitions": {"electron_barrier_eV": "The substrate's conduction edge less the Fermi level.", "hole_barrier_eV": "The Fermi level less the substrate's valence edge.", "work_of_separation_J_per_m2": "The energy to part the interface into two relaxed slabs, with the film still strained.", "shortest_distance_across_A": "The shortest distance between an atom of the substrate and one of the film.", "interface_dipole_eV": "How far joining raises the film's levels against the substrate's, from where a common vacuum level puts them."}, "search": ["the learned potential PET-MAD, with D3's dispersion, relaxed 32 placings of 2 pairs of endings, and has a work of separation of 2.26 J/m² for this one", "LaAlO₃(0001) is made neutral by a partly filled outer plane, and ends, before relaxing and in 2 cells of its face, in LaO₃, Al₂ at 1.1 Å, La₂O₆ at 2.2 Å", "W₂C ends, before relaxing and in one cell of its face, in W₂C, W₂C at 1.5 Å"], "other_endings": ["in the same DFT with W₂C ending in W₂C, W₂C at 1.6 Å, which ranks 0.16 J/m² behind: electron barrier 0.57 eV, hole barrier 4.72 eV, dipole +2.38 eV and work of separation 2.05 J/m², with a bare work function of 4.77 eV for W₂C and W–O nearest across (its joined cell's furthest atom, of O, moved 0.33 Å)"], "bonding": "shortest distance across 2.10 Å (W–O, the film's atom first); contacts within 1.17 times their covalent radii and 0.7 Å of both atoms' shortest: W–O 6.1 per nm² at 2.10–2.13 Å, C–La 2.0 per nm² at 2.41 Å", "structure": {"cell_A": [[-2.675, 4.633, 0.0], [-8.024, -4.633, 0.0], [0.0, 0.0, 46.08]], "symbols": "La O O O Al Al La O O O La O O O Al Al La O O O La O O O Al Al La O O O La O O O Al Al La O O O La O O O Al Al La O O O La O O O Al Al La O O O La O O O Al Al La O O O La O O O Al Al La O O O La O O O Al Al O O La O W W C C W W W W C C W W W W C C W W W W C C W W W W C C W W W W C C W W W W C C W W W W C C W W", "substrate_atoms": 90, "positions_from_the_learned_potential_A": [[-5.33, -2.93, 7.13], [-9.3, -0.27, 7.43], [-6.59, -0.94, 7.29], [-5.95, 2.6, 6.87], [-5.38, 3.04, 8.41], [-8.06, -1.29, 8.31], [-10.66, -0.0, 9.29], [-4.15, -2.18, 9.33], [-6.78, -2.53, 9.27], [-7.77, -0.01, 9.54], [-5.39, -0.01, 9.37], [-9.33, -2.22, 9.29], [-4.11, 2.17, 9.26], [-2.52, -0.04, 9.21], [-5.38, -3.07, 10.45], [-2.65, 1.53, 10.26], [-2.63, -1.51, 11.55], [-9.31, 0.68, 11.53], [-6.61, 1.01, 11.56], [-5.56, -1.49, 11.46], [-8.07, -1.58, 11.5], [-3.94, 0.64, 11.45], [-1.3, 0.87, 11.49], [-2.8, 3.09, 11.45], [-8.02, -4.63, 12.57], [-5.36, 0.02, 12.58], [-5.35, -3.09, 13.67], [-1.41, -0.64, 13.67], [-4.09, -0.9, 13.67], [-5.2, 1.54, 13.67], [-2.67, 1.54, 13.67], [-6.76, -0.64, 13.67], [-9.44, -0.9, 13.67], [-7.87, -3.09, 13.67], [-2.67, -1.54, 14.75], [-8.02, -1.54, 14.75], [-2.67, 4.63, 15.84], [-6.61, 2.19, 15.84], [-3.94, 2.45, 15.84], [-2.83, -0.0, 15.84], [-5.35, -0.0, 15.84], [-1.26, 2.19, 15.84], [-6.61, -2.19, 15.84], [-8.17, -0.0, 15.84], [-5.35, -3.09, 16.93], [-2.67, 1.54, 16.93], [-2.67, -1.54, 18.02], [-6.76, -3.73, 18.02], [-1.41, 0.64, 18.02], [-2.52, 3.09, 18.02], [-8.02, -1.54, 18.02], [-4.09, 0.9, 18.02], [-6.76, 0.64, 18.02], [-5.2, -1.54, 18.02], [-0.0, -0.0, 19.11], [-5.35, -0.0, 19.11], [-5.35, -3.09, 20.2], [-3.94, 3.73, 20.2], [-9.29, -0.64, 20.2], [-8.17, -3.09, 20.2], [-2.67, 1.54, 20.2], [-6.61, -0.9, 20.2], [-3.94, -0.64, 20.2], [-5.5, 1.54, 20.2], [-5.34, 3.09, 21.27], [-8.03, -1.54, 21.28], [-7.98, -4.6, 22.33], [-4.08, -2.17, 22.44], [-6.74, -2.35, 22.43], [-7.95, 0.02, 22.38], [-5.39, -0.02, 22.26], [-9.41, -2.21, 22.38], [-4.09, 2.13, 22.37], [-2.48, -0.04, 22.41], [-5.38, -3.08, 23.56], [-2.64, 1.52, 23.42], [-5.35, 3.04, 24.47], [-9.37, 0.66, 24.54], [-6.63, 0.79, 24.46], [-5.45, -1.56, 24.76], [-8.02, -1.51, 24.56], [-3.88, 0.57, 24.54], [-1.21, 0.96, 24.62], [-2.88, 3.07, 24.45], [-2.62, 4.51, 25.55], [-5.37, 0.05, 25.42], [-1.3, -0.56, 26.68], [-5.22, 1.19, 26.72], [-2.73, 1.56, 26.63], [-9.4, -1.03, 26.59], [-7.69, -3.53, 38.89], [-2.83, 1.74, 38.89], [-2.59, 3.74, 39.21], [-1.25, 1.42, 37.65], [-1.47, -0.72, 37.68], [-9.06, -1.07, 37.68], [-2.66, 1.63, 36.07], [-7.87, -3.42, 36.07], [-4.59, 2.58, 36.09], [-3.26, 0.27, 34.61], [-9.19, -1.12, 34.62], [-1.33, -0.67, 34.62], [-7.78, -3.39, 33.05], [-2.74, 1.6, 33.06], [-2.58, 3.74, 33.09], [-1.24, 1.42, 31.58], [-1.4, -0.72, 31.65], [-9.11, -1.07, 31.62], [-2.62, 1.74, 30.01], [-7.91, -3.48, 29.96], [-4.6, 2.57, 30.09], [-3.28, 0.22, 28.62], [-9.06, -1.21, 28.65], [-1.42, -0.6, 28.73], [-3.68, -1.22, 38.89], [-6.85, -0.58, 38.89], [-6.6, 1.42, 39.21], [-5.26, -0.89, 37.65], [-5.48, -3.04, 37.68], [-5.04, 1.25, 37.68], [-6.67, -0.68, 36.07], [-3.85, -1.1, 36.07], [-8.61, 0.26, 36.09], [-7.27, -2.05, 34.61], [-5.18, 1.2, 34.62], [-5.35, -2.99, 34.62], [-3.78, -1.08, 33.07], [-6.77, -0.71, 33.06], [-6.62, 1.42, 33.09], [-5.28, -0.9, 31.61], [-5.44, -3.05, 31.62], [-5.1, 1.25, 31.66], [-6.65, -0.63, 30.0], [-3.86, -1.14, 30.08], [-8.62, 0.24, 30.02], [-7.23, -2.06, 28.38], [-5.12, 1.08, 28.75], [-5.42, -2.82, 28.83]], "relaxed_positions_A": [[-5.33, -2.93, 7.13], [-9.3, -0.27, 7.43], [-6.59, -0.94, 7.29], [-5.95, 2.6, 6.87], [-5.38, 3.04, 8.41], [-8.06, -1.29, 8.31], [-10.66, -0.0, 9.29], [-4.15, -2.18, 9.33], [-6.78, -2.53, 9.27], [-7.77, -0.01, 9.54], [-5.39, -0.01, 9.37], [-9.33, -2.22, 9.29], [-4.11, 2.17, 9.26], [-2.52, -0.04, 9.21], [-5.38, -3.07, 10.45], [-2.65, 1.53, 10.26], [-2.63, -1.51, 11.55], [-9.31, 0.68, 11.53], [-6.61, 1.01, 11.56], [-5.56, -1.49, 11.46], [-8.07, -1.58, 11.5], [-3.94, 0.64, 11.45], [-1.3, 0.87, 11.49], [-2.8, 3.09, 11.45], [-8.02, -4.63, 12.57], [-5.36, 0.02, 12.58], [-5.35, -3.09, 13.67], [-1.41, -0.64, 13.67], [-4.09, -0.9, 13.67], [-5.2, 1.54, 13.67], [-2.67, 1.54, 13.67], [-6.76, -0.64, 13.67], [-9.44, -0.9, 13.67], [-7.87, -3.09, 13.67], [-2.67, -1.54, 14.75], [-8.02, -1.54, 14.75], [-2.67, 4.63, 15.84], [-6.61, 2.19, 15.84], [-3.94, 2.45, 15.84], [-2.83, 0.0, 15.84], [-5.35, 0.0, 15.84], [-1.26, 2.19, 15.84], [-6.61, -2.19, 15.84], [-8.17, 0.0, 15.84], [-5.35, -3.09, 16.93], [-2.67, 1.54, 16.93], [-2.67, -1.54, 18.02], [-6.76, -3.73, 18.02], [-1.41, 0.64, 18.02], [-2.52, 3.09, 18.02], [-8.02, -1.54, 18.02], [-4.09, 0.9, 18.02], [-6.76, 0.64, 18.02], [-5.2, -1.54, 18.02], [0.0, 0.0, 19.11], [-5.35, 0.0, 19.11], [-5.35, -3.09, 20.2], [-3.94, 3.73, 20.2], [-9.29, -0.64, 20.2], [-8.17, -3.09, 20.2], [-2.67, 1.54, 20.2], [-6.61, -0.9, 20.2], [-3.94, -0.64, 20.2], [-5.5, 1.54, 20.2], [-5.33, 3.08, 21.31], [-8.03, -1.53, 21.3], [-7.99, -4.61, 22.37], [-4.09, -2.15, 22.43], [-6.74, -2.37, 22.42], [-7.93, 0.04, 22.35], [-5.38, -0.02, 22.31], [-9.43, -2.2, 22.36], [-4.1, 2.1, 22.36], [-2.45, -0.03, 22.4], [-5.38, -3.08, 23.55], [-2.64, 1.52, 23.43], [-5.36, 3.02, 24.61], [-9.35, 0.64, 24.53], [-6.61, 0.81, 24.44], [-5.47, -1.55, 24.74], [-8.0, -1.51, 24.63], [-3.87, 0.53, 24.53], [-1.18, 1.0, 24.61], [-2.9, 3.09, 24.42], [-2.62, 4.49, 25.55], [-5.37, 0.07, 25.42], [-1.32, -0.56, 26.66], [-5.18, 1.26, 26.65], [-2.74, 1.57, 26.66], [-9.39, -1.05, 26.57], [-7.72, -3.51, 38.91], [-2.87, 1.76, 38.92], [-2.62, 3.76, 39.24], [-1.28, 1.44, 37.68], [-1.5, -0.7, 37.71], [-9.09, -1.04, 37.71], [-2.69, 1.65, 36.1], [-7.9, -3.4, 36.1], [-4.63, 2.6, 36.12], [-3.29, 0.29, 34.64], [-9.23, -1.1, 34.65], [-1.37, -0.65, 34.65], [-7.82, -3.37, 33.09], [-2.76, 1.62, 33.09], [-2.61, 3.76, 33.09], [-1.26, 1.45, 31.58], [-1.44, -0.7, 31.65], [-9.14, -1.03, 31.64], [-2.66, 1.73, 30.04], [-7.95, -3.43, 29.95], [-4.63, 2.6, 30.08], [-3.32, 0.27, 28.6], [-9.07, -1.19, 28.67], [-1.44, -0.58, 28.75], [-3.71, -1.19, 38.91], [-6.88, -0.55, 38.92], [-6.63, 1.44, 39.24], [-5.29, -0.87, 37.68], [-5.51, -3.02, 37.71], [-5.07, 1.27, 37.71], [-6.7, -0.66, 36.1], [-3.88, -1.08, 36.1], [-8.64, 0.29, 36.12], [-7.3, -2.03, 34.64], [-5.21, 1.22, 34.65], [-5.38, -2.96, 34.65], [-3.82, -1.05, 33.09], [-6.79, -0.68, 33.08], [-6.65, 1.45, 33.08], [-5.32, -0.87, 31.6], [-5.49, -3.04, 31.63], [-5.12, 1.29, 31.68], [-6.67, -0.6, 29.99], [-3.9, -1.09, 30.05], [-8.67, 0.25, 30.03], [-7.21, -2.04, 28.4], [-5.19, 1.17, 28.75], [-5.4, -2.84, 28.85]], "largest_force_eV_per_A": 0.023}, "notes_on_the_results": {"warnings": ["LaAlO₃'s bare levels, and so the dipole, are those of its partly filled plane, and may be far from a real surface's. So may the line-up, where the crystals hardly bond.", "The comparison with measurements ranked the pairs of endings by their works of separation less the learned potential's costs of cutting their faces, and wasn't repeated with this ranking.", "The comparison with measurements had no search of the whole zone, and took every spin–orbit shift from r²SCAN, so it doesn't test how the edges of LaAlO₃ are found here."]}, "run_times": ["structure search with the learned potential PET-MAD and D3 (138 atoms): 383 s on 16 vCPUs (AMD EPYC).", "r²SCAN+rVV10 potentials and edges of a bulk crystal in our DFT code (10 atoms): 9 s on 16 vCPUs (Intel Xeon).", "HSE06 band edges of a bulk crystal in our DFT code (10 atoms): 6 s on 16 vCPUs (AMD EPYC).", "r²SCAN+rVV10 relaxation of a slab in our DFT code, 5 runs (48 to 138 atoms): 55 to 600 s each on 16 vCPUs (Intel Xeon).", "r²SCAN+rVV10 single point of a slab in our DFT code, 5 runs (48 to 138 atoms): 37 to 384 s each on 16 vCPUs (Intel Xeon).", "r²SCAN+rVV10 single points of two or three slabs that differ in their far faces, for the ranking, in our DFT code (24 to 36 atoms): 105 s on 16 vCPUs (Intel Xeon).", "HSE06 band edges of LaAlO₃, at listed points and over the zone, in our DFT code (10 atoms): 15 s on 16 vCPUs (AMD EPYC)."]}